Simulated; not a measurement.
{"material": "amorphous Mg₅₉Si₄₁ oxide", "family": "silicate, aluminate and oxynitride glasses", "design": {"Al": 0, "Mg": 59, "Sr": 0, "La": 0, "Y": 0, "Sc": 0, "Ta": 0, "Ti": 0, "nitrogen": 0}, "nominal_atomic_percent": {"Mg": 24.48, "Si": 17.01, "O": 58.51}, "method": "One small cell of this glass, which a learned potential quenched from the melt. r²SCAN in the DFT code relaxed the atoms without spin, in a cell whose volume the potential had set, and HSE06 was run on the result. A gap lies between a cell's highest filled and lowest empty levels at Γ, so tail and defect states count. The formation energy is from the elements' crystals and O₂ and N₂ molecules, with no correction. The quench is many orders of magnitude faster than any real melt's, and the glass has no hydrogen or pores, so a deposited film may be denser or lighter. This composition may crystallise or unmix when it is really melted.", "check_against_measurements": "None of these values has been checked against measurements.", "atoms_in_the_cell": {"Mg": 20, "O": 48, "Si": 14}, "shows_crystalline_order": false, "formation_energy_ev_per_atom": -2.924, "r2scan_gap_ev": 4.101, "hse06_gap_ev": 5.193, "relaxation": {"converged": true, "steps": 5, "energy_change_ev": -0.066, "largest_force_left_ev_per_angstrom": 0.011}, "structure_from_the_learned_potential": {"cubic_cell_side_angstrom": 10.01, "positions_angstrom": {"Mg": [[9.522, 2.611, 7.458], [1.991, 0.02, 6.936], [3.897, 2.231, 6.164], [3.211, 3.31, 3.234], [0.165, 6.827, 6.877], [2.08, 9.107, 1.394], [2.527, 2.43, 9.694], [6.627, 6.589, 8.38], [7.47, 0.215, 8.149], [1.748, 7.489, 4.142], [8.933, 4.667, 9.692], [9.29, 8.818, 3.361], [8.012, 4.64, 5.827], [4.431, 4.942, 5.677], [9.523, 2.241, 3.628], [4.833, 4.172, 0.763], [6.503, 8.826, 2.561], [7.028, 2.18, 1.288], [6.828, 5.669, 2.681], [4.174, 7.644, 6.409]], "O": [[9.849, 2.863, 9.412], [8.931, 0.243, 9.658], [6.32, 3.69, 2.341], [0.514, 4.454, 3.552], [5.17, 5.91, 9.559], [3.495, 0.259, 2.74], [8.412, 6.586, 6.075], [7.636, 2.126, 7.624], [2.82, 7.482, 2.33], [0.209, 0.895, 7.029], [3.938, 5.03, 2.504], [6.301, 4.996, 4.622], [0.932, 5.529, 1.126], [8.943, 1.906, 1.695], [8.163, 9.201, 6.57], [9.965, 3.878, 6.04], [5.318, 3.418, 7.055], [7.759, 2.946, 4.457], [2.651, 3.841, 5.241], [3.408, 8.901, 7.701], [8.271, 8.759, 1.694], [0.439, 8.087, 0.277], [5.637, 0.226, 8.421], [4.877, 2.744, 4.384], [5.922, 0.599, 1.793], [8.538, 5.281, 1.746], [0.67, 8.629, 6.058], [7.527, 4.68, 8.009], [3.878, 2.399, 1.302], [3.221, 4.228, 9.39], [2.578, 6.785, 9.428], [7.911, 7.905, 9.173], [3.852, 6.801, 4.577], [9.268, 0.454, 4.54], [3.785, 9.94, 0.235], [3.831, 5.933, 7.27], [0.12, 5.99, 8.7], [1.299, 0.991, 0.542], [1.29, 9.357, 3.328], [5.545, 7.129, 2.453], [1.317, 6.083, 5.529], [0.028, 7.004, 3.206], [3.186, 1.381, 8.058], [1.605, 2.036, 3.427], [7.415, 8.28, 4.248], [2.86, 0.621, 5.29], [6.289, 3.1, 9.708], [6.105, 7.582, 6.648]], "Si": [[6.29, 3.44, 3.975], [9.976, 5.6, 2.461], [4.357, 0.86, 1.504], [1.061, 6.569, 9.878], [6.568, 3.273, 8.1], [7.447, 7.859, 5.795], [4.045, 6.621, 2.912], [8.837, 8.657, 0.21], [4.095, 0.066, 8.581], [1.159, 4.54, 5.149], [3.7, 5.686, 8.862], [9.807, 1.517, 0.372], [2.237, 0.605, 3.786], [9.578, 9.859, 5.982]]}}, "structure_relaxed_by_dft": {"cubic_cell_side_angstrom": 10.01, "positions_angstrom": {"Mg": [[9.515, 2.611, 7.452], [2.002, 0.027, 6.938], [3.95, 2.198, 6.154], [3.221, 3.295, 3.249], [0.176, 6.828, 6.845], [2.096, 9.094, 1.394], [2.551, 2.427, 9.697], [6.629, 6.594, 8.407], [7.477, 0.223, 8.138], [1.747, 7.486, 4.118], [8.954, 4.682, 9.685], [9.289, 8.807, 3.377], [7.995, 4.646, 5.84], [4.414, 4.951, 5.669], [9.522, 2.256, 3.621], [4.828, 4.161, 0.785], [6.499, 8.818, 2.546], [7.011, 2.198, 1.299], [6.813, 5.677, 2.723], [4.191, 7.636, 6.411]], "O": [[9.85, 2.866, 9.398], [8.937, 0.26, 9.65], [6.306, 3.699, 2.366], [0.469, 4.437, 3.551], [5.166, 5.892, 9.564], [3.5, 0.236, 2.737], [8.426, 6.587, 6.053], [7.631, 2.138, 7.622], [2.809, 7.465, 2.308], [0.218, 0.897, 7.035], [3.925, 5.024, 2.536], [6.277, 4.98, 4.644], [0.897, 5.525, 1.103], [8.94, 1.935, 1.686], [8.175, 9.202, 6.573], [9.969, 3.888, 6.052], [5.314, 3.422, 7.07], [7.776, 2.968, 4.458], [2.639, 3.845, 5.215], [3.415, 8.897, 7.694], [8.29, 8.786, 1.704], [0.449, 8.096, 0.292], [5.644, 0.213, 8.413], [4.894, 2.71, 4.391], [5.918, 0.592, 1.774], [8.509, 5.288, 1.746], [0.678, 8.639, 6.049], [7.521, 4.692, 8.022], [3.881, 2.385, 1.305], [3.216, 4.225, 9.395], [2.586, 6.787, 9.432], [7.913, 7.919, 9.185], [3.844, 6.825, 4.571], [9.289, 0.46, 4.539], [3.773, 9.932, 0.231], [3.837, 5.927, 7.275], [0.126, 6.012, 8.687], [1.303, 1.007, 0.551], [1.291, 9.346, 3.334], [5.528, 7.123, 2.439], [1.321, 6.084, 5.495], [0.01, 6.989, 3.211], [3.197, 1.373, 8.064], [1.61, 2.02, 3.398], [7.402, 8.276, 4.247], [2.856, 0.615, 5.28], [6.278, 3.096, 9.711], [6.117, 7.575, 6.664]], "Si": [[6.295, 3.431, 3.996], [9.951, 5.596, 2.452], [4.353, 0.85, 1.504], [1.065, 6.577, 9.872], [6.562, 3.284, 8.111], [7.45, 7.858, 5.801], [4.037, 6.617, 2.908], [8.849, 8.677, 0.211], [4.102, 0.061, 8.584], [1.151, 4.539, 5.142], [3.705, 5.674, 8.864], [9.811, 1.538, 0.372], [2.235, 0.591, 3.778], [9.585, 9.865, 5.985]]}}, "run_times": ["a learned potential's quench at 7 K/ps in LAMMPS, 4 melts to a run, 4 runs (400 atoms): 3,499 to 4,893 s each on 4 vCPUs (AMD EPYC).", "a learned potential's quench of 6 small cells in LAMMPS (82 atoms): 333 s on 4 vCPUs (AMD EPYC).", "r²SCAN relaxation, 6 runs (82 atoms): 9 to 29 s each on 16 vCPUs (AMD EPYC, Intel Xeon).", "r²SCAN single point, 6 runs (82 atoms): 4 to 10 s each on 16 vCPUs (AMD EPYC, Intel Xeon).", "HSE06 single point, 6 runs (82 atoms): 12 to 24 s each on 16 vCPUs (AMD EPYC, Intel Xeon)."]}